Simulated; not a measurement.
{"series": "Adsorption of the monoaminosilanes on chlorinated rutile TiO₂(110), with 2.6 terminal Cl and 2.6 bridging Cl per nm²", "what_changes": "the amino group", "about": "These values are gathered from the members' own records, and the series may have further members that aren't given here. A pair of members is compared in the methods that have both. The methods disagree on it if two put it in opposite orders, each by more than any stated margin, and it's otherwise too close to tell if one is within that margin. Signs are counted likewise. A percentage is null where the mean size is within the margin. Agreement between methods doesn't show that they're right.", "quantities": [{"quantity": "adsorption energy, in eV", "methods_and_checks": ["Plane-wave PAW DFT, with one adsorbate in a periodic slab's cell. A learned potential proposed the poses, r²SCAN+rVV10 relaxed the best, and the other functionals took its lowest structure, which they relaxed again on metals and left as it was elsewhere, so another form may be lower in them. Each value is for the lowest structure found in which the adsorbate stays whole, counted from the clean slab and the free adsorbate, and is negative for binding. A member that reacted in every start, or in effect in its lowest structure, is missing. Reactions weren't searched for and no barrier was calculated, so a member with no remark on a lower product may be only metastable too. Members can also differ in their cell, as each one's coverage shows, and unlike surfaces in their slab's thickness and in how fully they're ended."], "members": [{"member": "SiH3(NMe2)", "note": "0.9 per nm²; H bonded to the surface's Ti at 2.02 Å; the search also met a lower product of a reaction, at -1.57 eV in r²SCAN+rVV10; that product may have a partly filled band, so its energy may depend more than usual on the coverage; its class is unchecked against measurements; its own record has a doubt", "r²SCAN+rVV10": -0.95, "rev-vdW-DF2": -0.83, "RPBE-D3": -0.88, "HSE06-D3": -1.09, "ωB97M-V": -1.0}, {"member": "SiH3(NiPr2)", "note": "0.9 per nm²; H bonded to the surface's Ti at 2.12 Å; the search also met a lower product of a reaction, at -1.59 eV in r²SCAN+rVV10; that product may have a partly filled band, so its energy may depend more than usual on the coverage; its class is unchecked against measurements; its own record has a doubt", "r²SCAN+rVV10": -1.1, "rev-vdW-DF2": -0.97, "RPBE-D3": -1.05, "HSE06-D3": -1.3, "ωB97M-V": -1.18}, {"member": "SiH3(NSi2H6)", "note": "0.9 per nm²; H bonded to the surface's Ti at 2.15 Å; the search also met a lower product of a reaction, at -2.01 eV in r²SCAN+rVV10; that product may have a partly filled band, so its energy may depend more than usual on the coverage; its class is unchecked against measurements; its own record has a doubt", "r²SCAN+rVV10": -0.94, "rev-vdW-DF2": -0.79, "RPBE-D3": -0.84, "HSE06-D3": -1.26, "ωB97M-V": -1.07}], "agreement": {"margin": 0.05, "all methods": {"on_each_member's_sign": {"agree": 3, "disagree": 0}, "on_each_pair's_order": {"agree": 1, "disagree": 0, "too_close_to_tell": 2}}, "rev-vdW-DF2 against r²SCAN+rVV10": {"on_each_member's_sign": {"agree": 3, "disagree": 0}, "on_each_pair's_order": {"agree": 2, "disagree": 0, "too_close_to_tell": 1}, "mean_difference": 0.133, "mean_absolute_difference_as_percent_of_the_mean_size": 13.4, "mean_absolute_difference_in_changes_between_members_as_percent_of_their_mean_size": 18.7}, "RPBE-D3 against r²SCAN+rVV10": {"on_each_member's_sign": {"agree": 3, "disagree": 0}, "on_each_pair's_order": {"agree": 2, "disagree": 0, "too_close_to_tell": 1}, "mean_difference": 0.0733, "mean_absolute_difference_as_percent_of_the_mean_size": 7.4, "mean_absolute_difference_in_changes_between_members_as_percent_of_their_mean_size": 31.2}, "HSE06-D3 against r²SCAN+rVV10": {"on_each_member's_sign": {"agree": 3, "disagree": 0}, "on_each_pair's_order": {"agree": 1, "disagree": 0, "too_close_to_tell": 2}, "mean_difference": -0.22, "mean_absolute_difference_as_percent_of_the_mean_size": 22.1, "mean_absolute_difference_in_changes_between_members_as_percent_of_their_mean_size": 112.5}, "ωB97M-V against r²SCAN+rVV10": {"on_each_member's_sign": {"agree": 3, "disagree": 0}, "on_each_pair's_order": {"agree": 2, "disagree": 0, "too_close_to_tell": 1}, "mean_difference": -0.0867, "mean_absolute_difference_as_percent_of_the_mean_size": 8.7, "mean_absolute_difference_in_changes_between_members_as_percent_of_their_mean_size": 50.0}}}]}